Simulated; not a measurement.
{"property": "the segregation of a surface solute to a step, and its effect on the step's energy", "crystal": "bcc Mo", "terrace": "(110)", "step": "the step along [1-11]", "guest": "Ge", "series": ["Solutes at the step along [1-11] on Mo(110), by the guest", "Ge as a solute at steps, by the surface and its step"], "method": "Plane-wave PAW DFT in VASP 6.6.1, in r²SCAN+rVV10, PBEsol and RPBE, with the datasets Ge_d and Mo_pv (made for PBE), a cutoff of 400 eV and 0.3 eV of first-order Methfessel–Paxton smearing, from which the energies are extrapolated to none. In rVV10, b is 11.95. PBEsol relaxed the atoms, keeping their symmetry, until no force passed 0.019 eV/Å, with rough real-space projectors and 8 k-points in the whole zone. Each method's energy is a single point on that structure, stretched to the method's own bulk lattice, on 18 k-points in PBEsol and as dense a mesh in the others. The runs have no spin. There is no spin–orbit, zero-point or thermal term. No reconstruction was tried, though some real faces and edges have one. The slab is a (5 4 -1) vicinal face of 69 atoms, about 5 layers thick with its lowest 33 atoms held, whose terraces are 11.5 Å wide. It has one guest in each 8.1 Å along the steps. All sites share that cell and k-mesh, and the single points have a dipole correction.", "definitions": "The guest took the place of one Mo atom in the top layer: in the terrace's middle, in the step's edge, or in its foot, which is the lower terrace's first bare row. It was also added against the step, where the next row would begin, and in each sort of hollow in the terrace's middle. Those slabs have one more Mo atom, which is counted at the bulk metal's energy, as if it came from a kink. Deeper sites, kinks and pairs of guests weren't tried, and any of them may lie lower. The binding is the lowest energy in the terrace's middle less the lowest at the step, so a positive one means that the guest gathers at steps. The ratio of occupancies is the Boltzmann factor of that alone, for dilute guests in equilibrium. The change in the step's energy is for moving one guest from the terraces to each 8.1 Å of step. Distances are PBEsol's, with the edge and the terrace's plane taken at the unrelaxed sites, and neighbours' coordinates are along the step, across it towards the lower terrace, and up from the terrace. A change in the work function is from the clean slab's, is converged only to about 0.04 eV, and is left out where a run's density hadn't settled enough for that.", "known_errors": "This method missed our check against 30 observations of whether a guest gathers at steps, which asked it to beat always guessing steps. The sign of r²SCAN+rVV10's binding was right in 27 of the 29 that it was run on, and PBEsol's and RPBE's in 28 of 30, exactly as many as by that guess. Every wrong sign was that of a binding within about 0.06 eV of zero, and r²SCAN+rVV10's for Fe in Pt compared unlike magnetic states. The test is weak: only two of the observed guests stay on terraces, several were seen as rows and not as single atoms, and it doesn't test the binding's size. Those counts are for our usual k-mesh. On a denser one, r²SCAN+rVV10's binding of S on Cu(100) goes from just under zero to 0.02 eV, which makes that sign wrong too. The cell's size is the largest numerical error that we found. In PBEsol tests of guests on Cu, Mo and Ru, terraces about 1.5 times as wide moved the binding by 0.01 to 0.12 eV, which is 5 to 40% of those over 0.1 eV. From five to seven layers, that of Cu in Mo ranged from 0.30 to 0.35 eV. From five to eight, that of In in Cu fell from 0.13 to 0.09 eV, though on a denser k-mesh only from 0.11 to 0.10. Denser meshes moved four guests' bindings by at most 0.02 eV (17%), but that of S on a thinner slab of Cu(100) from 0.03 to 0.06 eV. For 40 guests on Cu and Ag that we chose for their sensitivity to the mesh, one 1.4 times as dense each way as our usual one moved the bindings by a median of 0.03 eV and by at most 0.05 eV, and those over 0.1 eV by 4 to 30%. On Al, a mesh 1.7 times as dense each way as our usual one moved them by up to 0.05 eV, which took that of Ag from 0.25 to 0.20 eV (20%). Relaxing in each method moved those of In and O on Cu, which have no spin, by under 0.01 eV (5%). In r²SCAN+rVV10 it lowered that of Mo in Cu, whose moment differs between methods, by 0.03 eV (19%). Randomly moved starts found no lower site in four cases.", "binding_to_the_step_eV": {"r²SCAN+rVV10": 0.36, "PBEsol": 0.31, "RPBE": 0.3}, "agreement": "The methods agree on its sign, and their range is 18% of their mean.", "energies_relative_to_that_in_the_terrace_eV": {"in the edge": {"r²SCAN+rVV10": -0.36, "PBEsol": -0.31, "RPBE": -0.3}, "in the foot": {"r²SCAN+rVV10": 1.07, "PBEsol": 1.01, "RPBE": 0.99}, "added against the step": {"r²SCAN+rVV10": -0.07, "PBEsol": -0.05, "RPBE": -0.08}, "added on the terrace": {"r²SCAN+rVV10": 0.66, "PBEsol": 0.69, "RPBE": 0.53}}, "lowest_at_the_step": {"r²SCAN+rVV10": "in the edge", "PBEsol": "in the edge", "RPBE": "in the edge"}, "check_of_the_k_mesh": "On the relaxations' mesh, which is about 1.5 times as coarse each way, PBEsol's binding changes by +31 meV (10%), and its energies relative to the terrace by up to 48 meV. The values' own mesh usually errs by much less.", "log10_of_the_ratio_of_the_best_step_site's_occupancy_to_the_best_terrace_site's": {"25 °C": {"r²SCAN+rVV10": 6.0, "PBEsol": 5.2, "RPBE": 5.1}, "200 °C": {"r²SCAN+rVV10": 3.8, "PBEsol": 3.3, "RPBE": 3.2}, "400 °C": {"r²SCAN+rVV10": 2.7, "PBEsol": 2.3, "RPBE": 2.2}}, "change_in_the_step's_energy_at_this_coverage_meV_per_ang": {"r²SCAN+rVV10": -44, "PBEsol": -38, "RPBE": -36}, "clean_step_energy_from_thicker_slabs_meV_per_ang": {"r²SCAN+rVV10": 179, "PBEsol": 168, "RPBE": 142}, "sites": [{"site": 1, "place": "in the terrace", "nearest_atoms": "6 Mo of the terrace at 2.73 to 3.11 Å and 4 Mo beneath the surface at 2.85 to 3.23 Å", "above_the_terrace's_plane_ang": 0.14, "energy_relative_to_that_in_the_terrace_eV": {"r²SCAN+rVV10": 0.0, "PBEsol": 0.0, "RPBE": 0.0}, "change_in_the_work_function_eV": {"PBEsol": -0.01}, "neighbours_from_the_guest_ang": ["Mo -0.90 -2.56 -0.24", "Mo 0.98 2.53 -0.28", "Mo -2.72 -0.01 -0.25", "Mo 2.72 0.04 -0.25", "Mo 0.92 -1.27 -2.38", "Mo -0.89 1.28 -2.39", "Mo -1.75 2.46 -0.25", "Mo 1.82 -2.51 -0.22", "Mo -1.77 -1.26 -2.34", "Mo 1.80 1.27 -2.36"]}, {"site": 2, "place": "in the edge", "nearest_atoms": "2 Mo beneath the surface at 2.68 to 3.10 Å, 2 Mo of the edge at 2.69 to 2.71 Å, 2 Mo of the foot at 2.72 to 3.00 Å and 2 Mo of the terrace at 2.75 to 3.03 Å", "beyond_the_edge_ang": -0.04, "above_the_edge_ang": -0.06, "energy_relative_to_that_in_the_terrace_eV": {"r²SCAN+rVV10": -0.36, "PBEsol": -0.31, "RPBE": -0.3}, "neighbours_from_the_guest_ang": ["Mo 0.84 -1.26 -2.21", "Mo 2.69 -0.08 -0.14", "Mo -2.71 -0.09 -0.15", "Mo -0.99 1.35 -2.13", "Mo -0.98 -2.57 -0.07", "Mo 1.71 1.32 -2.08", "Mo 1.74 -2.48 -0.05", "Mo -1.86 -1.22 -2.16"]}, {"site": 3, "place": "in the foot", "nearest_atoms": "2 Mo of the edge at 2.66 to 2.87 Å, 2 Mo of the terrace at 2.66 to 2.86 Å, 2 Mo of the foot at 2.71 to 2.78 Å and 3 Mo beneath the surface at 2.82 to 3.06 Å", "beyond_the_edge_ang": 1.53, "above_the_edge_ang": -1.93, "energy_relative_to_that_in_the_terrace_eV": {"r²SCAN+rVV10": 1.07, "PBEsol": 1.01, "RPBE": 0.99}, "neighbours_from_the_guest_ang": ["Mo 1.07 -1.69 1.75", "Mo 1.09 2.40 -0.39", "Mo -2.68 -0.23 -0.28", "Mo 2.76 -0.22 -0.25", "Mo -0.82 1.04 -2.49", "Mo -1.66 2.29 -0.37", "Mo -1.67 -1.61 1.69", "Mo -0.80 -2.77 -0.32", "Mo 0.98 -1.49 -2.49", "Mo 1.88 1.04 -2.47", "Mo -1.71 -1.49 -2.49", "Mo 1.90 -2.80 -0.32"]}, {"site": 4, "place": "added against the step", "nearest_atoms": "2 Mo of the foot at 2.59 to 2.83 Å, 2 Mo of the terrace at 2.62 to 3.07 Å and 2 Mo of the edge at 2.65 to 3.06 Å", "beyond_the_edge_ang": 2.42, "above_the_edge_ang": -0.21, "energy_relative_to_that_in_the_terrace_eV": {"r²SCAN+rVV10": -0.07, "PBEsol": -0.05, "RPBE": -0.08}, "neighbours_from_the_guest_ang": ["Mo 1.01 -1.17 -2.07", "Mo -0.84 1.43 -2.02", "Mo -0.86 -2.50 0.05", "Mo -1.75 -1.10 -1.94", "Mo 1.86 -2.43 0.04", "Mo 1.85 1.39 -2.01"]}, {"site": 5, "place": "added on the terrace", "nearest_atoms": "4 Mo of the terrace at 2.49 to 2.89 Å", "above_the_terrace's_plane_ang": 1.81, "energy_relative_to_that_in_the_terrace_eV": {"r²SCAN+rVV10": 0.66, "PBEsol": 0.69, "RPBE": 0.53}, "neighbours_from_the_guest_ang": ["Mo -1.00 1.27 -1.89", "Mo 0.91 -1.39 -1.88", "Mo 1.73 1.22 -1.83", "Mo -1.80 -1.32 -1.83"]}], "clean_slab_in_PBEsol": {"work_function_eV": 4.45, "atom_of_the_terrace": {"neighbours_within_3.3_ang": 10, "filled_d_states'_centre_relative_to_the_Fermi_level_eV": -2.32}, "atom_of_the_foot": {"neighbours_within_3.3_ang": 12, "filled_d_states'_centre_relative_to_the_Fermi_level_eV": -2.53}, "atom_of_the_edge": {"neighbours_within_3.3_ang": 8, "filled_d_states'_centre_relative_to_the_Fermi_level_eV": -2.2}}, "bulk_lattices_ang": {"r²SCAN+rVV10": {"a": 3.149}, "PBEsol": {"a": 3.128}, "RPBE": {"a": 3.174}}, "run_times": ["r²SCAN+rVV10 fit of a bulk lattice, in VASP (1 atoms): 108 s on 16 vCPUs (AMD EPYC).", "PBEsol fit of a bulk lattice, in VASP (1 atoms): 34 s on 16 vCPUs (AMD EPYC).", "RPBE fit of a bulk lattice, in VASP (1 atoms): 27 s on 16 vCPUs (Intel Xeon).", "PBEsol relaxation of a slab, in VASP (23 atoms): 602 s on 16 vCPUs (AMD EPYC).", "PBEsol relaxation of a slab, in VASP, 5 runs (69 to 70 atoms): 847 to 1,921 s each on 32 vCPUs (AMD EPYC, Intel Xeon).", "PBEsol single point of a slab, in VASP, 7 runs (69 to 70 atoms): 595 to 1,593 s each on 32 vCPUs (AMD EPYC).", "r²SCAN+rVV10 single point of a slab, in VASP, 5 runs (69 to 70 atoms): 1,051 to 2,026 s each on 32 vCPUs (AMD EPYC, Intel Xeon).", "RPBE single point of a slab, in VASP, 5 runs (69 to 70 atoms): 735 to 1,194 s each on 32 vCPUs (AMD EPYC, Intel Xeon)."]}